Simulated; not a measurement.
{"series": "Pairs of B on a site of Al with a defect on a site of N in wurtzite AlN, at the charge +1", "what_changes": "the partner", "about": "These values are gathered from the members' own records, and the series may have further members that aren't given here. A pair of members is compared in the methods that have both. The methods disagree on it if two put it in opposite orders, each by more than any stated margin, and it's otherwise too close to tell if one is within that margin. Signs are counted likewise. A percentage is null where the mean size is within the margin. Agreement between methods doesn't show that they're right.", "quantities": [{"quantity": "the relaxation volume with the Fermi level tied to the conduction band's edge, in Å³", "methods_and_checks": ["Plane-wave PAW DFT, from supercells' stresses, with each method on its own lattice. Against measurements, and as a share of their mean size, HSE06 missed the volumes of 12 dopants in Si, Ge, GaAs and diamond by 20% on average, the pressure shifts of 16 levels in Si, Ge, GaAs and InP by 19%, and the traceless dipoles of 6 defects in Si and diamond by 26%, with every clear sign right. Most of those levels' shifts are largely the band's own. No other host was checked, and so no oxide or nitride."], "members": [{"member": "O on a site of N", "HSE06": -0.2, "DD-r²SCAN": -0.1, "r²SCAN": -0.3}, {"member": "S on a site of N", "HSE06": 8.9, "DD-r²SCAN": 9.2, "r²SCAN": 9.1}, {"member": "a vacancy of N", "HSE06": -1.5, "DD-r²SCAN": -1.3, "r²SCAN": -1.5}], "agreement": {"margin": 0.7, "all methods": {"on_each_member's_sign": {"agree": 2, "disagree": 0, "too_close_to_tell": 1}, "on_each_pair's_order": {"agree": 3, "disagree": 0}}, "DD-r²SCAN against HSE06": {"on_each_member's_sign": {"agree": 2, "disagree": 0, "too_close_to_tell": 1}, "on_each_pair's_order": {"agree": 3, "disagree": 0}, "mean_difference": 0.2, "mean_absolute_difference_as_percent_of_the_mean_size": 5.7, "mean_absolute_difference_in_changes_between_members_as_percent_of_their_mean_size": 1.9}, "r²SCAN against HSE06": {"on_each_member's_sign": {"agree": 2, "disagree": 0, "too_close_to_tell": 1}, "on_each_pair's_order": {"agree": 3, "disagree": 0}, "mean_difference": 0.0333, "mean_absolute_difference_as_percent_of_the_mean_size": 2.8, "mean_absolute_difference_in_changes_between_members_as_percent_of_their_mean_size": 2.9}}}]}